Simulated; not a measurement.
{"series": "Substitutional Nb at the 1/2⟨110⟩ edge dislocation in fcc elements", "what_changes": "the host", "about": "These values are gathered from the members' own records, and the series may have further members that aren't given here. A pair of members is compared in the methods that have both. The methods disagree on it if two put it in opposite orders, each by more than any stated margin, and it's otherwise too close to tell if one is within that margin. Signs are counted likewise. A percentage is null where the mean size is within the margin. Agreement between methods doesn't show that they're right.", "quantities": [{"quantity": "the binding energy at the best place found, in eV (positive for attraction)", "methods_and_checks": ["Plane-wave PAW DFT, on periodic arrays of dislocations 1 to 4 nm apart. PBEsol relaxed the structures, or RPBE those of Fe, Co and Ni, and the other methods are single points. This kind of calculation narrowly missed its check against measurements. r²SCAN gave 9 of 13 bindings within a factor of 1.5 (median error 18%), while H in Al, N in Fe, O in Ta and Ag in Al were 36 to 70% too weak. Differences between like cases had 13 of 16 signs right, but a median error of 53%, where 50% was allowed. That covers only the hosts Al, Fe, Ni, Cu, Ag, Ta and W."], "members": [{"member": "Al", "note": "Its record lists doubts.", "PBEsol": -0.04, "r²SCAN": -0.03, "RPBE": -0.04}, {"member": "Ni"}, {"member": "Cu"}, {"member": "Rh"}, {"member": "Pd", "PBEsol": 0.06, "RPBE": 0.0}, {"member": "Ag", "note": "Its record lists doubts.", "PBEsol": -0.02, "r²SCAN": -0.03, "RPBE": -0.03}, {"member": "Ir"}, {"member": "Pt", "PBEsol": 0.08, "r²SCAN": 0.07, "RPBE": 0.06}, {"member": "Au", "note": "Its record lists doubts.", "PBEsol": -0.06, "r²SCAN": -0.01, "RPBE": -0.01}]}]}